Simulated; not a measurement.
{"series": "Light impurities in WC, at W vacancies", "what_changes": "the guest", "about": "These values are gathered from the members' own records, and the series may have further members that aren't given here. A pair of members is compared in the methods that have both. The methods disagree on it if two put it in opposite orders, each by more than any stated margin, and it's otherwise too close to tell if one is within that margin. Signs are counted likewise. A percentage is null where the mean size is within the margin. Agreement between methods doesn't show that they're right.", "quantities": [{"quantity": "the static solution energy from the guest's element, with the removed atom going to its own pure element, in eV", "methods_and_checks": ["Calculated in VASP, in an ideal crystal, at r²SCAN's structures, which began from learned potentials' searches. The other methods are single points. We found no sound measurement for this sort of guest and host, so these values are unchecked."], "members": [{"member": "H", "note": "The guest's element is taken as H₂ gas.", "r²SCAN": 6.13, "r²SCAN+rVV10": 6.3, "PBEsol": 6.28, "RPBE": 5.92}, {"member": "He", "note": "The guest's element is taken as He gas.", "r²SCAN": 7.88, "r²SCAN+rVV10": 8.04, "PBEsol": 8.07, "RPBE": 7.63}, {"member": "B", "note": "The guest's element is taken as α-rhombohedral B.", "r²SCAN": 5.4, "r²SCAN+rVV10": 5.55, "PBEsol": 5.63, "RPBE": 5.14}, {"member": "N", "note": "The guest's element is taken as N₂ gas. That vacancy isn't a plain one: with the guest a host atom leaves its site.", "r²SCAN": 5.86, "r²SCAN+rVV10": 5.88, "PBEsol": 5.83, "RPBE": 6.03}, {"member": "O", "note": "The guest's element is taken as O₂ gas. That vacancy isn't a plain one: with the guest a host atom leaves its site.", "r²SCAN": 4.16, "r²SCAN+rVV10": 4.2, "PBEsol": 4.36, "RPBE": 4.49}, {"member": "F", "note": "The guest's element is taken as F₂ gas.", "r²SCAN": 5.3, "r²SCAN+rVV10": 5.38, "PBEsol": 5.72, "RPBE": 5.51}, {"member": "P", "note": "The guest's element is taken as P₂ gas, which is not its standard state. Its own record lists a doubt.", "r²SCAN": 4.73, "r²SCAN+rVV10": 4.59, "PBEsol": 4.28, "RPBE": 4.74}, {"member": "S", "note": "The guest's element is taken as S₂ gas, which is not its standard state.", "r²SCAN": 6.29, "r²SCAN+rVV10": 6.16, "PBEsol": 5.79, "RPBE": 6.18}, {"member": "Cl", "note": "The guest's element is taken as Cl₂ gas. That vacancy isn't a plain one: with the guest a host atom leaves its site. Its own record lists a doubt.", "r²SCAN": 8.38, "r²SCAN+rVV10": 8.31, "PBEsol": 8.23, "RPBE": 8.57}, {"member": "Ar", "note": "The guest's element is taken as Ar gas. Its own record lists a doubt.", "r²SCAN": 14.01, "r²SCAN+rVV10": 13.93, "PBEsol": 13.55, "RPBE": 13.84}, {"member": "Br", "note": "The guest's element is taken as Br₂ gas, which is not its standard state. Its own record lists a doubt.", "r²SCAN": 9.53, "r²SCAN+rVV10": 9.37, "PBEsol": 8.83, "RPBE": 9.33}, {"member": "I", "note": "The guest's element is taken as I₂ gas, which is not its standard state. Its own record lists a doubt.", "r²SCAN": 9.49, "r²SCAN+rVV10": 9.23, "PBEsol": 8.61, "RPBE": 9.27}], "agreement": {"margin": 0.03, "all methods": {"on_each_member's_sign": {"agree": 12, "disagree": 0}, "on_each_pair's_order": {"agree": 61, "disagree": 5}}, "r²SCAN+rVV10 against r²SCAN": {"on_each_member's_sign": {"agree": 12, "disagree": 0}, "on_each_pair's_order": {"agree": 65, "disagree": 1}, "mean_difference": -0.0183, "mean_absolute_difference_as_percent_of_the_mean_size": 1.7, "mean_absolute_difference_in_changes_between_members_as_percent_of_their_mean_size": 5.5}, "PBEsol against r²SCAN": {"on_each_member's_sign": {"agree": 12, "disagree": 0}, "on_each_pair's_order": {"agree": 62, "disagree": 4}, "mean_difference": -0.165, "mean_absolute_difference_as_percent_of_the_mean_size": 5.0, "mean_absolute_difference_in_changes_between_members_as_percent_of_their_mean_size": 16.2}, "RPBE against r²SCAN": {"on_each_member's_sign": {"agree": 12, "disagree": 0}, "on_each_pair's_order": {"agree": 64, "disagree": 2}, "mean_difference": -0.0425, "mean_absolute_difference_as_percent_of_the_mean_size": 2.7, "mean_absolute_difference_in_changes_between_members_as_percent_of_their_mean_size": 8.0}}}, {"quantity": "the static binding energy of an interstitial guest to the vacancy, positive where they attract, in eV", "methods_and_checks": ["Calculated in VASP, in an ideal crystal, at r²SCAN's structures, which began from learned potentials' searches. The other methods are single points. We found no sound measurement for this sort of guest and host, so these values are unchecked."], "members": [{"member": "H", "r²SCAN": 0.89, "r²SCAN+rVV10": 0.9, "PBEsol": 0.99, "RPBE": 0.92}, {"member": "He", "r²SCAN": 3.88, "r²SCAN+rVV10": 3.91, "PBEsol": 3.98, "RPBE": 4.06}, {"member": "B", "r²SCAN": 1.85, "r²SCAN+rVV10": 1.89, "PBEsol": 1.8, "RPBE": 1.74}, {"member": "N", "note": "That vacancy isn't a plain one: with the guest a host atom leaves its site.", "r²SCAN": 4.43, "r²SCAN+rVV10": 4.57, "PBEsol": 4.61, "RPBE": 4.13}, {"member": "O", "note": "That vacancy isn't a plain one: with the guest a host atom leaves its site.", "r²SCAN": 4.29, "r²SCAN+rVV10": 4.36, "PBEsol": 4.44, "RPBE": 4.03}, {"member": "F", "r²SCAN": 3.41, "r²SCAN+rVV10": 3.47, "PBEsol": 3.72, "RPBE": 3.56}, {"member": "P", "note": "Its own record lists a doubt.", "r²SCAN": 6.75, "r²SCAN+rVV10": 6.96, "PBEsol": 7.15, "RPBE": 6.39}, {"member": "S", "r²SCAN": 5.48, "r²SCAN+rVV10": 5.66, "PBEsol": 5.82, "RPBE": 5.28}, {"member": "Cl", "note": "That vacancy isn't a plain one: with the guest a host atom leaves its site. Its own record lists a doubt.", "r²SCAN": 6.61, "r²SCAN+rVV10": 6.74, "PBEsol": 6.66, "RPBE": 6.23}, {"member": "Ar", "note": "Its own record lists a doubt.", "r²SCAN": 9.01, "r²SCAN+rVV10": 9.14, "PBEsol": 8.77, "RPBE": 8.77}, {"member": "Br", "note": "Its own record lists a doubt.", "r²SCAN": 7.73, "r²SCAN+rVV10": 7.95, "PBEsol": 8.18, "RPBE": 7.59}, {"member": "I", "note": "Its own record lists a doubt.", "r²SCAN": 11.39, "r²SCAN+rVV10": 11.67, "PBEsol": 11.77, "RPBE": 10.92}], "agreement": {"margin": 0.03, "all methods": {"on_each_member's_sign": {"agree": 12, "disagree": 0}, "on_each_pair's_order": {"agree": 65, "disagree": 0, "too_close_to_tell": 1}}, "r²SCAN+rVV10 against r²SCAN": {"on_each_member's_sign": {"agree": 12, "disagree": 0}, "on_each_pair's_order": {"agree": 66, "disagree": 0}, "mean_difference": 0.125, "mean_absolute_difference_as_percent_of_the_mean_size": 2.3, "mean_absolute_difference_in_changes_between_members_as_percent_of_their_mean_size": 2.9}, "PBEsol against r²SCAN": {"on_each_member's_sign": {"agree": 12, "disagree": 0}, "on_each_pair's_order": {"agree": 66, "disagree": 0}, "mean_difference": 0.181, "mean_absolute_difference_as_percent_of_the_mean_size": 4.2, "mean_absolute_difference_in_changes_between_members_as_percent_of_their_mean_size": 6.8}, "RPBE against r²SCAN": {"on_each_member's_sign": {"agree": 12, "disagree": 0}, "on_each_pair's_order": {"agree": 65, "disagree": 0, "too_close_to_tell": 1}, "mean_difference": -0.175, "mean_absolute_difference_as_percent_of_the_mean_size": 4.3, "mean_absolute_difference_in_changes_between_members_as_percent_of_their_mean_size": 6.9}}}]}